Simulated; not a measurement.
{"reaction": "IrH2F4 + H2 → IrH3F3 + HF", "what": "Hydrogenolysis in the gas: one H of H2 takes the place of F on Ir, and that leaves with the other.", "about": "One reaction of two uncharged molecules in the gas. The first is a precursor for atomic layer or chemical vapour deposition, a fragment of one or the product of its earlier exchanges, and the other a co-reactant, etchant, by-product or radical that it may meet. Such reactions run where doses overlap, and are only analogues of those on a surface. The reaction was listed by rule, so the same pair may react faster in another way, and its molecules may never have been made. Each is taken as a monomer, though some, such as BH3 and many of Al's, dimerise. Formulas show which atoms are joined, and no multiple bonds.", "method": {"program": "PySCF 2.15.1, in Gaussian basis sets with density fitting. Elements beyond Kr have scalar-relativistic core potentials, and lighter ones no relativity.", "search": "The learned potential OrbMol-v2 searched each molecule's shapes, conformers and spins. It sought the path from random guesses with the bonds half made, and by drawing the free molecules together, and followed each saddle down on both sides. Isomers of one complex are taken to interconvert freely.", "structures": "The lowest few forms of each molecule and the lowest path's saddles were relaxed in ωB97X-D3(BJ), in def2-TZVP with def2-SVP on C and H. So were that path's intermediates, and the reactants' complex and the deepest one where the potential binds them by over 34 kJ/mol, in one whole spin. That functional also gave the harmonic vibrations (by finite differences), the dipoles, the Mayer bond orders and the Hirshfeld charges, whose free atoms are spherical, spin-restricted Hartree–Fock ones.", "energies": "Single points on those structures in def2-TZVPD, with no counterpoise correction. ωB97M-V is the main method, and each molecule has the spin that is lowest in it. Open shells are unrestricted, and so is a singlet saddle, pair's complex or molecule with a partly filled d shell, where ωB97X-D3(BJ) finds that lower. Those states were tested for stability only in that functional, from which the others start. The d⁰ molecules of Cr, Ru and Os were tested too, unless a doubt says otherwise, but are taken as open shells only where all four functionals prefer that by 8 kJ/mol or more, since exact exchange favours it. Other singlet molecules are restricted and untested. r²SCAN has no exact exchange, and usually puts barriers too low. Spin–orbit coupling is left out, but for the levels of free O, OH and halogen atoms, which are from separate first-order PBE0 runs in our DFT code.", "CCSD(T)": "On restricted Hartree–Fock orbitals with a frozen core, in def2-TZVPP, plus MP2's change on going to def2-QZVPP. It isn't extrapolated to a complete basis. Transition metals' outer s and p shells, and the d shells of Ga to Br and In to I, are correlated in these valence bases with no counterpoise correction, which overbinds their saddles and complexes (by up to 26 kJ/mol, or 39%, in a few tests in MP2).", "thermal_terms": "Ideal gases at 1 bar, of rigid rotors with unscaled harmonic vibrations, each in one conformer. The entropy of modes under about 100 cm⁻¹ is damped by Grimme's formula. All the methods share these terms."}, "known_errors": ["Against measurements on small molecules, ωB97M-V missed three of our five marks. Its reaction enthalpies are off by 7 kJ/mol on average (8%) in 27 cases with no transition metal, which passed, and by 20 (24%) in 14 with one, which missed. Its 16 rates of abstraction are off threefold on average, which passed. Its 12 other rates are off twentyfold, and their changes between like cases by 106%, which missed. The worst are its only two of transition metals: Ti(NMe2)4 with NH3 is ten million times too slow, for no known reason, and Fe(CO)4 with H2, which changes spin, 20,000 times too fast. Its 20 activation energies are off by 7 kJ/mol (42%), which missed. In that order CCSD(T), which lacks that Ti case, is off by 6%, 16%, elevenfold, eightfold and 21%. Four more cases have no calculated rate. Nearly all the rates are of silanes and germanes, and none is of Mo, W, Ru, Rh or Ir, nor of an exchange between centres, a silylation, an addition to an oxo or a transfer of O.", "In 47 random cases with a rate, most of them small, a separate search from other random starts gave one over ten times higher in 1 (2%), by 300,000 times, and over ten times lower in 2.", "DFT refines only the potential's lowest saddle for a stage, unless that fails. "], "caution": "Some of these results are doubtful; see the notes after them.", "molecules": {"IrH2F4": {"spin": "doublet", "reacting_bonds": ["Ir–F 1.89 Å, order 0.82"], "charges_e": ["Ir +0.66"], "dipole_D": 2.04, "symmetry_number": 2}, "H2": {"spin": "singlet", "reacting_bonds": ["H–H 0.76 Å, order 1.00"], "dipole_D": 0.0, "symmetry_number": 2}, "IrH3F3": {"spin": "quartet", "reacting_bonds": ["Ir–H 1.58 Å, order 0.85"], "charges_e": ["Ir +0.54"], "dipole_D": 2.81, "symmetry_number": 3}, "HF": {"spin": "singlet", "reacting_bonds": ["H–F 0.93 Å, order 0.97"], "dipole_D": 1.9, "symmetry_number": 1}}, "reaction_enthalpy_at_298_K_kJ_mol": {"ωB97M-V": 58.6, "PW6B95-D3(BJ)": 61.8, "PBE0-D3(BJ)": 46.9, "r²SCAN-D4": 49.5, "CCSD(T)": 57.2, "range": "14.9 kJ/mol, 27% of their mean size", "signs": "agree"}, "of_which_zero_point_kJ_mol": 11.9, "reaction_entropy_at_298_K_J_mol_K": 31.7, "ωB97M-V_reaction_free_energy_at_1_bar_kJ_mol": {"100 °C": 46.9, "200 °C": 44.2, "300 °C": 41.8, "400 °C": 39.5}, "paths": [{"whole_spin": "doublet", "tries": 240, "path": "None was found, which doesn't show that the reaction is slow."}, {"whole_spin": "quartet", "tries": 240, "path": "None was found, which doesn't show that the reaction is slow."}], "doubts": ["An open 5d shell has strong spin–orbit coupling, which is left out, and can move these energies by tens of kJ/mol.", "Some of these results are doubtful; see the notes after them."], "notes_on_the_results": {"caution": ["No doublet minimum was found for IrH3F3. In ωB97X-D3(BJ) every such start rearranged, the best to a form at least 206 kJ/mol lower, in which a new H–H bond has formed. So the values below are for a high-lying quartet, and not for what the pair would really form."], "doubts": ["In ωB97X-D3(BJ) IrH2F4 has a quartet form at least 32 kJ/mol lower, in which a new H–H bond has formed and a ligand has left the Ir, so it may not last.", "In ωB97X-D3(BJ) IrH3F3 has a doublet form at least 206 kJ/mol lower, in which a new H–H bond has formed, so it may not last."]}, "run_times": ["search over shapes, conformers and spins, with the learned potential OrbMol-v2, 4 runs (2 to 7 atoms): 12 to 43 s each on 4 vCPUs (AMD EPYC, Intel Xeon).", "ωB97X-D3(BJ) relaxations and vibrations, and single points in four functionals, in PySCF, 2 runs (7 atoms): 1,495 to 4,571 s each on 16 vCPUs (AMD EPYC, Intel Xeon).", "ωB97X-D3(BJ) relaxations and vibrations, and single points in four functionals, in PySCF, 2 runs (2 atoms): 8 to 10 s each on 4 vCPUs (AMD EPYC).", "search for a reaction's path, with the learned potential OrbMol-v2, 4 runs (9 atoms): 185 to 309 s each on 16 vCPUs (AMD EPYC, Intel Xeon).", "CCSD(T) in a triple-zeta basis, and MP2 in that and a quadruple-zeta one, in PySCF (7 atoms): 3,428 s on 16 vCPUs (AMD EPYC).", "CCSD(T) in a triple-zeta basis, and MP2 in that and a quadruple-zeta one, in PySCF, 2 runs (2 atoms): 4 s each on 4 vCPUs (AMD EPYC).", "CCSD(T) in a triple-zeta basis, and MP2 in that and a quadruple-zeta one, in PySCF (7 atoms): 2,019 s on 8 vCPUs (Intel Xeon)."]}